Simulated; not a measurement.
{"reaction": "GaF3 + GeH3 → GaF2 + GeH3F", "what": "Abstraction in the gas: GeH3 takes F from Ga.", "about": "One reaction of two uncharged molecules in the gas. The first is a precursor for atomic layer or chemical vapour deposition, a fragment of one or the product of its earlier exchanges, and the other a co-reactant, etchant, by-product or radical that it may meet. Such reactions run where doses overlap, and are only analogues of those on a surface. The reaction was listed by rule, so the same pair may react faster in another way, and its molecules may never have been made. Each is taken as a monomer, though some, such as BH3 and many of Al's, dimerise. Formulas show which atoms are joined, and no multiple bonds.", "method": {"program": "PySCF 2.15.1, in Gaussian basis sets with density fitting. Elements beyond Kr have scalar-relativistic core potentials, and lighter ones no relativity.", "search": "The learned potential OrbMol-v2 searched each molecule's shapes, conformers and spins. It sought the path from random guesses with the bonds half made, and by drawing the free molecules together, and followed each saddle down on both sides. Isomers of one complex are taken to interconvert freely.", "structures": "The lowest few forms of each molecule and the lowest path's saddles were relaxed in ωB97X-D3(BJ), in def2-TZVP with def2-SVP on C and H. So were that path's intermediates, and the reactants' complex and the deepest one where the potential binds them by over 34 kJ/mol, in one whole spin. That functional also gave the harmonic vibrations (by finite differences), the dipoles, the Mayer bond orders and the Hirshfeld charges, whose free atoms are spherical, spin-restricted Hartree–Fock ones.", "energies": "Single points on those structures in def2-TZVPD, with no counterpoise correction. ωB97M-V is the main method, and each molecule has the spin that is lowest in it. Open shells are unrestricted, and so is a singlet saddle, pair's complex or molecule with a partly filled d shell, where ωB97X-D3(BJ) finds that lower. Those states were tested for stability only in that functional, from which the others start. The d⁰ molecules of Cr, Ru and Os were tested too, unless a doubt says otherwise, but are taken as open shells only where all four functionals prefer that by 8 kJ/mol or more, since exact exchange favours it. Other singlet molecules are restricted and untested. r²SCAN has no exact exchange, and usually puts barriers too low. Spin–orbit coupling is left out, but for the levels of free O, OH and halogen atoms, which are from separate first-order PBE0 runs in our DFT code.", "CCSD(T)": "On restricted Hartree–Fock orbitals with a frozen core, in def2-TZVPP, plus MP2's change on going to def2-QZVPP. It isn't extrapolated to a complete basis. Transition metals' outer s and p shells, and the d shells of Ga to Br and In to I, are correlated in these valence bases with no counterpoise correction, which overbinds their saddles and complexes (by up to 26 kJ/mol, or 39%, in a few tests in MP2).", "thermal_terms": "Ideal gases at 1 bar, of rigid rotors with unscaled harmonic vibrations, each in one conformer. The entropy of modes under about 100 cm⁻¹ is damped by Grimme's formula. All the methods share these terms.", "rates": "Transition-state theory from the free reactants over each saddle, with Eckart's tunnelling. That is in series with their meeting, as hard spheres 5 Å across, and with the products' parting, by detailed balance with such a meeting (or for a single product, with its falling apart at kT/h). They're forward rates, in the limit of high pressure, with any complex in a steady state. An error of 10 kJ/mol changes one eightfold at 300 °C. The shared entropies' error can be tenfold too, and isn't in the spread."}, "known_errors": ["Against measurements on small molecules, ωB97M-V missed three of our five marks. Its reaction enthalpies are off by 7 kJ/mol on average (8%) in 27 cases with no transition metal, which passed, and by 20 (24%) in 14 with one, which missed. Its 16 rates of abstraction are off threefold on average, which passed. Its 12 other rates are off twentyfold, and their changes between like cases by 106%, which missed. The worst are its only two of transition metals: Ti(NMe2)4 with NH3 is ten million times too slow, for no known reason, and Fe(CO)4 with H2, which changes spin, 20,000 times too fast. Its 20 activation energies are off by 7 kJ/mol (42%), which missed. In that order CCSD(T), which lacks that Ti case, is off by 6%, 16%, elevenfold, eightfold and 21%. Four more cases have no calculated rate. Nearly all the rates are of silanes and germanes, and none is of Mo, W, Ru, Rh or Ir, nor of an exchange between centres, a silylation, an addition to an oxo or a transfer of O.", "In 47 random cases with a rate, most of them small, a separate search from other random starts gave one over ten times higher in 1 (2%), by 300,000 times, and over ten times lower in 2.", "DFT refines only the potential's lowest saddle for a stage, unless that fails. "], "molecules": {"GaF3": {"spin": "singlet", "reacting_bonds": ["Ga–F 1.73 Å, order 1.06"], "charges_e": ["Ga +0.83"], "dipole_D": 0.02, "symmetry_number": 6}, "GeH3": {"spin": "doublet", "dipole_D": 0.02, "symmetry_number": 3}, "GaF2": {"spin": "doublet", "charges_e": ["Ga +0.60"], "dipole_D": 2.49, "symmetry_number": 2}, "GeH3F": {"spin": "singlet", "reacting_bonds": ["Ge–F 1.75 Å, order 0.92"], "charges_e": ["Ge +0.41"], "dipole_D": 2.18, "symmetry_number": 3}}, "reaction_enthalpy_at_298_K_kJ_mol": {"ωB97M-V": -22.9, "PW6B95-D3(BJ)": -27.0, "PBE0-D3(BJ)": -22.4, "r²SCAN-D4": -19.9, "CCSD(T)": -8.8, "range": "18.2 kJ/mol, 90% of their mean size", "signs": "agree"}, "of_which_zero_point_kJ_mol": 6.5, "reaction_entropy_at_298_K_J_mol_K": 8.9, "ωB97M-V_reaction_free_energy_at_1_bar_kJ_mol": {"100 °C": -26.2, "200 °C": -26.9, "300 °C": -27.5, "400 °C": -28.1}, "paths": [{"whole_spin": "doublet", "tries": 264, "path": "The lowest found. A lower one may exist.", "stages": [{"saddle_between": "the reactants' complex and the products' complex, by descents in DFT", "imaginary_mode_cm-1": "178i", "enthalpy_over_the_free_reactants_at_298_K_kJ_mol": {"ωB97M-V": -14.7, "PW6B95-D3(BJ)": -24.1, "PBE0-D3(BJ)": -23.6, "r²SCAN-D4": -30.0, "CCSD(T)": -3.5, "range": "26.5 kJ/mol, 138% of their mean size", "signs": "agree"}, "of_which_zero_point_kJ_mol": 7.1, "entropy_at_298_K_J_mol_K": -139.4, "parting": ["Ga–F 1.92 Å, order 0.53"], "forming": ["Ge–F 2.04 Å, order 0.41"], "other_bonds_between_the_two": ["Ga–Ge 2.69 Å, order 0.53"], "charge_on_the_first_reactants_atoms_e": -0.23, "spin_on_them": 0.63, "structure_Å": "Ga 0.00 0.00 0.00; F -0.76 -0.30 -1.55; F 0.94 1.46 0.20; F 0.98 -1.55 0.59; Ge -0.43 -1.69 2.05; H -1.95 -1.69 1.80; H 0.03 -0.73 3.15; H 0.05 -3.12 2.27"}], "lowest_complexes_found": [{"what": "the products' complex", "enthalpy_over_the_free_reactants_at_298_K_kJ_mol": {"ωB97M-V": -84.7, "PW6B95-D3(BJ)": -84.3, "PBE0-D3(BJ)": -77.7, "r²SCAN-D4": -84.0, "range": "7.0 kJ/mol, 8% of their mean size", "signs": "agree"}, "entropy_at_298_K_J_mol_K": -129.0, "parting": ["Ga–F 2.09 Å, order 0.29"], "forming": ["Ge–F 1.82 Å, order 0.68"], "charge_on_the_first_reactants_atoms_e": -0.35, "spin_on_them": 0.99}, {"what": "the reactants' complex", "enthalpy_over_the_free_reactants_at_298_K_kJ_mol": {"ωB97M-V": -41.0, "PW6B95-D3(BJ)": -49.2, "PBE0-D3(BJ)": -50.9, "r²SCAN-D4": -57.1, "range": "16.1 kJ/mol, 32% of their mean size", "signs": "agree"}, "entropy_at_298_K_J_mol_K": -124.8, "parting": ["Ga–F 1.75 Å, order 0.99"], "forming": ["Ge–F 3.40 Å, order 0.03"], "other_bonds_between_the_two": ["Ga–Ge 2.72 Å, order 0.37"], "charge_on_the_first_reactants_atoms_e": -0.28, "spin_on_them": 0.35}]}], "rates": {"°C": [100, 200, 300, 400], "log10_rate_constant_cm3_per_molecule_and_s": {"ωB97M-V": [-11.7, -12.0, -12.2, -12.3], "PW6B95-D3(BJ)": [-10.4, -11.0, -11.3, -11.6], "PBE0-D3(BJ)": [-10.5, -11.0, -11.4, -11.6], "r²SCAN-D4": [-9.8, -10.4, -10.8, -11.1], "CCSD(T)": [-13.3, -13.2, -13.2, -13.1], "range": [3.5, 2.8, 2.4, 2.0]}, "ωB97M-V_log10_chance_per_collision": [-2.2, -2.6, -2.8, -2.9], "ωB97M-V_limited_at_300_°C_by": "a saddle", "ωB97M-V_tunnelling_factor_at_the_highest_saddle": [1.0, 1.0, 1.0, 1.0]}, "doubts": ["Some of these results are doubtful; see the notes after them."], "notes_on_the_results": {"doubts": ["Its highest saddle lies below the free reactants in electronic energy, where transition-state theory overstates the rate. No barrier was sought on the way into the complex before it."]}, "run_times": ["search over shapes, conformers and spins, with the learned potential OrbMol-v2, 4 runs (3 to 5 atoms): 10 to 18 s each on 4 vCPUs (Intel Xeon).", "ωB97X-D3(BJ) relaxations and vibrations, and single points in four functionals, in PySCF, 4 runs (3 to 5 atoms): 32 to 86 s each on 4 vCPUs (AMD EPYC, Intel Xeon).", "search for a reaction's path, with the learned potential OrbMol-v2, 2 runs (8 atoms): 148 to 215 s each on 16 vCPUs (AMD EPYC).", "ωB97X-D3(BJ) saddle search and vibrations, and single points in four functionals, in PySCF (8 atoms): 880 s on 8 vCPUs (AMD EPYC).", "ωB97X-D3(BJ) relaxation of a complex, its vibrations, and single points in four functionals, in PySCF, 2 runs (8 atoms): 396 to 488 s each on 8 vCPUs (AMD EPYC, Intel Xeon).", "CCSD(T) in a triple-zeta basis, and MP2 in that and a quadruple-zeta one, in PySCF (8 atoms): 1,282 s on 16 vCPUs (AMD EPYC).", "CCSD(T) in a triple-zeta basis, and MP2 in that and a quadruple-zeta one, in PySCF, 4 runs (3 to 5 atoms): 47 to 250 s each on 4 vCPUs (AMD EPYC, Intel Xeon)."]}